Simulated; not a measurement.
{"material": "P4₂/mnm MgH₂(110) on P6₃/mmc YCuO₂(11-22)", "family": "junctions of semiconductors and insulators", "design": {"substrate": "YCuO2", "film": "MgH2", "fit": 1}, "method": "One abrupt interface between two stoichiometric slabs in vacuum, at 0 K, with the film strained to the substrate. Indices are on the axes of each space group's standard setting. Each crystal was relaxed beforehand in r²SCAN+rVV10 in VASP. The learned potential PET-MAD ranked its faces and endings, and with D3 chose the arrangement, and but for magnetic metals and some other magnets set the film's thinning and inner displacements and each slab's far face, which DFT holds as they are. r²SCAN+rVV10 in our DFT code (PAW, 480 eV, dipole correction) relaxed up to 6 Å on each side of the interface, and the same atoms of each slab alone, for up to three pairs of endings. The values are those of the pair with the highest work of separation less the cost of its two cuts, which is the potential's less what the bare slabs gain in DFT. Band edges are those of the unstrained bulk crystals in HSE06, plus any spin–orbit shift from r²SCAN in VASP, lined up by the atoms' potentials in each slab's middle, and followed to the interface along any field there.", "check_against_measurements": {"summary": "The valence offsets were compared with published measurements on 103 pairs, whatever face was measured, and the conduction offsets on 40, many of them derived from measured gaps. They were 0.91 and 0.93 eV off (root mean square). Half of the valence offsets were within 0.38 eV, but 19 missed by over 1 eV, and the worst by 3.9 eV. Sorted afterwards, those with a face that is said to be made neutral by a partly filled plane, or with a warning of a field, did no better than predicting no change, and those with a gap of over 6 eV were about 1.2 eV off. The work and the dipole are unchecked. About a fifth of the library was added after this comparison: most of its magnets, ordered alloys and semimetals, every crystal of over 24 atoms, and those with Pr, Nd or a noble gas.", "properties": {"valence offset": {"bar": "missed, with a mean error in a change of 0.92 eV, against a bar of 0.35 and 1.76 for predicting no change", "least_change_taken_as_resolved": "0.95 eV"}, "conduction offset": {"bar": "missed, with a mean error in a change of 0.70 eV, against a bar of 0.35 and 1.42 for predicting no change", "least_change_taken_as_resolved": "0.95 eV"}}}, "warnings": ["Nothing tests how far the two crystals would react in time, or whether this interface could be grown. Other faces, endings or oxygen contents can give very different values."], "caution": "Some of these results are doubtful; see the notes after them.", "substrate": {"formula": "YCuO2", "space_group": "P6_3/mmc", "lattice_lengths_A": [3.519, 3.519, 11.347], "face": "(11-22)", "cells_in_the_ending": 1, "outer_planes_before_relaxing": "O, Cu at 0.5 Å, O at 1.1 Å, Y₂ at 1.4 Å (the cut goes through a plane of O₂, and leaves it partly filled, with O)", "on_the_relaxed_bare_face": "each element's outermost atom lies at a depth of 0.0 Å for O, 0.6 Å for Cu and 1.2 Å for Y", "hse06_gap_eV": 3.93, "r2scan_rvv10_gap_without_spin_orbit_coupling_eV": 2.94, "spin_orbit_coupling_included": true, "bare_ionisation_energy_eV": 5.89, "bare_electron_affinity_eV": 1.96}, "film": {"formula": "MgH2", "space_group": "P4_2/mnm", "lattice_lengths_A": [4.468, 4.468, 2.988], "face": "(110)", "cells_in_the_ending": 1, "outer_planes_before_relaxing": "H, Mg₂H₂ at 1.2 Å, H at 2.5 Å", "on_the_relaxed_bare_face": "each element's outermost atom lies at a depth of 0.0 Å for H and 1.1 Å for Mg", "note": "The lattice lengths are the unstrained crystal's, and the bare levels the strained film's.", "hse06_gap_eV": 4.88, "r2scan_rvv10_gap_without_spin_orbit_coupling_eV": 4.37, "spin_orbit_coupling_included": false, "bare_ionisation_energy_eV": 7.05, "bare_electron_affinity_eV": 2.17}, "fit": "4 cells of MgH₂(110) on 1 of YCuO₂(11-22), with [1-10] along [1-100], in 72.4 Å² and 232 atoms; the film is strained by −0.6% and −3.5% in the plane and +0.1% along its normal", "values": {"valence_offset_eV": -0.39, "conduction_offset_eV": 0.56, "work_of_separation_J_per_m2": 1.21, "shortest_distance_across_A": 1.98, "interface_dipole_eV": 0.77, "alignment": "straddling (type I), with the lower conduction edge in YCuO₂ and the higher valence edge in YCuO₂"}, "standard_errors": {}, "definitions": {"valence_offset_eV": "The film's valence edge less the substrate's.", "conduction_offset_eV": "The film's conduction edge less the substrate's.", "work_of_separation_J_per_m2": "The energy to part the interface into two relaxed slabs, with the film still strained.", "shortest_distance_across_A": "The shortest distance between an atom of the substrate and one of the film.", "interface_dipole_eV": "How far joining raises the film's levels against the substrate's, from where a common vacuum level puts them."}, "search": ["the learned potential PET-MAD, with D3's dispersion, relaxed 32 placings, and has a work of separation of 1.27 J/m² for this one", "YCuO₂ ends, before relaxing and in one cell of its face, in O, Cu at 0.5 Å, O at 1.1 Å, Y₂ at 1.4 Å (the cut goes through a plane of O₂, and leaves it partly filled, with O)", "MgH₂ ends, before relaxing and in one cell of its face, in H, Mg₂H₂ at 1.2 Å, H at 2.5 Å"], "other_endings": [], "bonding": "shortest distance across 1.98 Å (Mg–O, the film's atom first); contacts within 1.17 times their covalent radii and 0.7 Å of both atoms' shortest: Mg–O 5.5 per nm² at 1.98–2.07 Å, H–Y 5.5 per nm² at 2.12–2.44 Å", "structure": {"cell_A": [[6.095, 0.0, 0.0], [0.0, 11.88, 0.0], [0.0, 0.0, 51.2]], "symbols": "O Cu O Y Y O O Cu Cu O O Y Y O O Cu Cu O O Y Y O O Cu Cu O O Y Y O O Cu Cu O O Y Y O O Cu Cu O O Y Y O O Cu Cu O O Y Y O O Cu Cu O O Y Y O O Cu Cu O O Y Y O O Cu Cu O O Y Y O O Cu Cu O O Y Y O Cu O H Mg Mg H H H H Mg Mg H H H H Mg Mg H H H H Mg Mg H H H H Mg Mg H H H H Mg Mg H H H H Mg Mg H H H H Mg Mg H H H H Mg Mg H H H H Mg Mg H H H H Mg Mg H H H H Mg Mg H H H H Mg Mg H H H H Mg Mg H H H H Mg Mg H H H H Mg Mg H H H H Mg Mg H H H H Mg Mg H H H H Mg Mg H H H H Mg Mg H H H H Mg Mg H H H H Mg Mg H H H H Mg Mg H H H H Mg Mg H H H", "substrate_atoms": 88, "positions_from_the_learned_potential_A": [[0.98, 6.69, 6.65], [1.13, 8.36, 7.24], [1.17, 10.13, 7.63], [5.94, 5.59, 7.89], [3.04, 11.12, 7.97], [3.96, 6.24, 8.24], [4.91, 0.3, 8.27], [3.88, 7.96, 8.68], [4.95, 2.0, 8.81], [5.04, 3.78, 9.17], [4.03, 9.69, 9.2], [3.1, 4.87, 9.63], [6.09, 10.68, 9.4], [1.0, 5.67, 9.79], [2.05, 11.66, 9.82], [1.04, 7.43, 10.3], [2.1, 1.5, 10.37], [2.07, 3.24, 10.86], [1.02, 9.15, 10.88], [0.02, 4.12, 11.16], [3.04, 10.12, 11.21], [4.11, 5.16, 11.53], [5.08, 11.09, 11.49], [4.09, 6.89, 12.06], [5.07, 0.94, 12.02], [5.08, 2.67, 12.56], [4.06, 8.61, 12.56], [3.05, 3.65, 12.87], [6.09, 9.59, 12.87], [1.02, 4.63, 13.17], [2.03, 10.57, 13.17], [1.02, 6.36, 13.71], [2.03, 0.42, 13.71], [2.03, 2.15, 14.24], [1.02, 8.09, 14.24], [6.09, 3.13, 14.55], [3.05, 9.07, 14.55], [4.06, 4.11, 14.85], [5.08, 10.05, 14.85], [4.06, 5.84, 15.39], [5.08, 11.78, 15.39], [5.08, 1.63, 15.92], [4.06, 7.57, 15.92], [3.05, 2.61, 16.23], [6.09, 8.55, 16.23], [1.02, 3.58, 16.53], [2.03, 9.52, 16.53], [1.02, 5.32, 17.07], [2.03, 11.26, 17.07], [2.03, 1.11, 17.6], [1.02, 7.05, 17.6], [6.09, 2.08, 17.91], [3.05, 8.02, 17.91], [4.06, 3.06, 18.21], [5.08, 9.0, 18.21], [4.06, 4.79, 18.75], [5.08, 10.73, 18.75], [5.08, 0.59, 19.28], [4.06, 6.53, 19.28], [3.05, 1.56, 19.59], [6.09, 7.5, 19.59], [1.02, 2.53, 19.91], [2.03, 8.49, 19.91], [1.0, 4.27, 20.42], [2.06, 10.22, 20.46], [2.07, 0.07, 21.02], [1.0, 6.0, 20.96], [0.01, 1.01, 21.26], [3.03, 6.94, 21.25], [4.11, 2.02, 21.55], [5.06, 7.94, 21.58], [4.12, 3.75, 22.01], [4.97, 9.65, 22.12], [5.01, 11.41, 22.63], [4.08, 5.44, 22.6], [3.05, 0.64, 22.95], [6.09, 6.4, 23.03], [0.94, 1.3, 23.33], [2.07, 7.32, 23.29], [0.99, 3.07, 23.68], [2.35, 9.06, 23.71], [2.32, 10.82, 24.12], [1.08, 4.81, 24.02], [0.24, 11.32, 24.42], [2.98, 5.7, 24.51], [4.98, 6.76, 25.0], [4.74, 8.58, 24.93], [4.84, 10.28, 25.59], [5.59, 9.88, 44.55], [2.54, 9.88, 43.04], [5.59, 11.37, 43.44], [1.39, 11.37, 43.27], [3.69, 11.37, 43.28], [5.59, 9.88, 42.01], [2.54, 9.88, 41.21], [5.59, 9.88, 40.09], [2.54, 11.37, 39.97], [4.39, 11.37, 40.0], [0.69, 11.36, 40.01], [2.54, 9.88, 38.79], [5.59, 9.88, 38.11], [2.54, 9.88, 36.87], [5.59, 11.37, 36.87], [1.35, 11.37, 36.87], [3.73, 11.36, 36.87], [5.59, 9.88, 35.63], [2.54, 9.88, 34.95], [5.59, 9.88, 33.71], [2.54, 11.37, 33.71], [4.4, 11.37, 33.71], [0.68, 11.36, 33.7], [2.54, 9.88, 32.47], [5.59, 9.88, 31.78], [2.55, 9.88, 30.55], [5.59, 11.37, 30.59], [1.35, 11.37, 30.58], [3.74, 11.42, 30.5], [5.68, 9.9, 29.31], [2.58, 9.79, 28.74], [5.32, 9.82, 27.48], [3.12, 11.18, 26.0], [4.5, 11.59, 27.6], [0.7, 0.47, 26.2], [1.77, 10.02, 26.48], [5.59, 0.97, 44.55], [2.54, 0.97, 43.04], [5.59, 2.46, 43.44], [1.39, 2.46, 43.27], [3.69, 2.46, 43.28], [5.59, 0.97, 42.01], [2.54, 0.97, 41.21], [5.59, 0.97, 40.09], [2.54, 2.46, 39.97], [4.39, 2.46, 40.0], [0.69, 2.45, 40.01], [2.54, 0.97, 38.79], [5.59, 0.97, 38.11], [2.54, 0.97, 36.87], [5.59, 2.46, 36.87], [1.35, 2.46, 36.87], [3.73, 2.45, 36.87], [5.59, 0.97, 35.63], [2.54, 0.97, 34.95], [5.59, 0.97, 33.71], [2.54, 2.46, 33.71], [4.4, 2.46, 33.71], [0.68, 2.45, 33.7], [2.54, 0.97, 32.47], [5.59, 0.97, 31.78], [2.5, 0.96, 30.34], [5.59, 2.46, 30.64], [1.35, 2.45, 30.62], [3.73, 2.42, 30.47], [5.77, 1.03, 29.39], [2.26, 1.06, 28.36], [5.78, 1.12, 27.56], [2.57, 2.44, 27.11], [4.45, 2.49, 27.39], [0.69, 2.73, 27.11], [3.36, 1.13, 25.38], [5.59, 3.94, 44.55], [2.54, 3.94, 43.04], [5.59, 5.43, 43.44], [1.39, 5.43, 43.27], [3.69, 5.43, 43.28], [5.59, 3.94, 42.01], [2.54, 3.94, 41.21], [5.59, 3.94, 40.09], [2.54, 5.43, 39.97], [4.39, 5.43, 40.0], [0.69, 5.42, 40.01], [2.54, 3.94, 38.79], [5.59, 3.94, 38.11], [2.54, 3.94, 36.87], [5.59, 5.43, 36.87], [1.35, 5.43, 36.87], [3.73, 5.42, 36.87], [5.59, 3.94, 35.63], [2.54, 3.94, 34.95], [5.59, 3.94, 33.71], [2.54, 5.43, 33.71], [4.4, 5.43, 33.71], [0.68, 5.42, 33.7], [2.54, 3.94, 32.47], [5.59, 3.94, 31.78], [2.54, 3.91, 30.56], [5.58, 5.46, 30.53], [1.35, 5.4, 30.58], [3.72, 5.4, 30.52], [5.64, 3.92, 29.37], [2.48, 3.86, 28.62], [5.52, 4.02, 27.54], [2.4, 5.44, 27.63], [4.29, 5.42, 27.47], [0.56, 5.43, 27.24], [2.79, 4.12, 26.14], [5.59, 6.91, 44.55], [2.54, 6.91, 43.04], [5.59, 8.4, 43.44], [1.39, 8.4, 43.27], [3.69, 8.4, 43.28], [5.59, 6.91, 42.01], [2.54, 6.91, 41.21], [5.59, 6.91, 40.09], [2.54, 8.4, 39.97], [4.39, 8.4, 40.0], [0.69, 8.39, 40.01], [2.54, 6.91, 38.79], [5.59, 6.91, 38.11], [2.54, 6.91, 36.87], [5.59, 8.4, 36.87], [1.35, 8.4, 36.87], [3.73, 8.39, 36.87], [5.59, 6.91, 35.63], [2.54, 6.91, 34.95], [5.59, 6.91, 33.71], [2.54, 8.4, 33.71], [4.4, 8.4, 33.71], [0.68, 8.39, 33.7], [2.54, 6.91, 32.47], [5.59, 6.91, 31.78], [2.54, 6.92, 30.59], [5.59, 8.36, 30.51], [1.34, 8.39, 30.66], [3.75, 8.38, 30.63], [5.56, 6.88, 29.25], [2.36, 6.94, 28.73], [5.39, 6.87, 27.02], [2.28, 8.47, 27.5], [4.16, 8.31, 27.41], [0.42, 8.31, 27.34], [2.39, 6.83, 26.3]], "relaxed_positions_A": [[0.98, 6.69, 6.65], [1.13, 8.36, 7.24], [1.17, 10.13, 7.63], [5.94, 5.59, 7.89], [3.04, 11.12, 7.97], [3.96, 6.24, 8.24], [4.91, 0.3, 8.27], [3.88, 7.96, 8.68], [4.95, 2.0, 8.81], [5.04, 3.78, 9.17], [4.03, 9.69, 9.2], [3.1, 4.87, 9.63], [6.09, 10.68, 9.4], [1.0, 5.67, 9.79], [2.05, 11.66, 9.82], [1.04, 7.43, 10.3], [2.1, 1.5, 10.37], [2.07, 3.24, 10.86], [1.02, 9.15, 10.88], [0.02, 4.12, 11.16], [3.04, 10.12, 11.21], [4.11, 5.16, 11.53], [5.08, 11.09, 11.49], [4.09, 6.89, 12.06], [5.07, 0.94, 12.02], [5.08, 2.67, 12.56], [4.06, 8.61, 12.56], [3.05, 3.65, 12.87], [6.09, 9.59, 12.87], [1.02, 4.63, 13.17], [2.03, 10.57, 13.17], [1.02, 6.36, 13.71], [2.03, 0.42, 13.71], [2.03, 2.15, 14.24], [1.02, 8.09, 14.24], [6.09, 3.13, 14.55], [3.05, 9.07, 14.55], [4.06, 4.11, 14.85], [5.08, 10.05, 14.85], [4.06, 5.84, 15.39], [5.08, 11.78, 15.39], [5.08, 1.63, 15.92], [4.06, 7.57, 15.92], [3.05, 2.61, 16.23], [6.09, 8.55, 16.23], [1.02, 3.58, 16.53], [2.03, 9.52, 16.53], [1.02, 5.32, 17.07], [2.03, 11.26, 17.07], [2.03, 1.11, 17.6], [1.02, 7.05, 17.6], [6.09, 2.08, 17.91], [3.05, 8.02, 17.91], [4.06, 3.06, 18.21], [5.08, 9.0, 18.21], [4.06, 4.79, 18.75], [5.08, 10.73, 18.75], [5.08, 0.59, 19.28], [4.06, 6.53, 19.28], [3.05, 1.56, 19.59], [6.09, 7.5, 19.59], [1.02, 2.53, 19.91], [2.04, 8.51, 19.9], [1.0, 4.27, 20.44], [2.09, 10.22, 20.47], [2.09, 0.08, 21.02], [1.0, 6.01, 20.94], [0.01, 1.0, 21.26], [3.04, 6.95, 21.25], [4.12, 2.04, 21.53], [5.06, 7.96, 21.56], [4.13, 3.76, 22.01], [4.93, 9.65, 22.15], [5.0, 11.42, 22.63], [4.1, 5.45, 22.59], [3.06, 0.68, 22.96], [6.1, 6.44, 23.02], [0.93, 1.31, 23.32], [2.09, 7.35, 23.29], [1.0, 3.09, 23.58], [2.35, 9.08, 23.67], [2.33, 10.85, 24.1], [1.12, 4.83, 23.92], [0.24, 11.32, 24.41], [3.0, 5.71, 24.51], [4.99, 6.77, 24.98], [4.76, 8.58, 24.89], [4.87, 10.27, 25.59], [5.57, 9.88, 44.61], [2.52, 9.89, 43.11], [5.57, 11.37, 43.5], [1.37, 11.37, 43.34], [3.67, 11.37, 43.35], [5.58, 9.88, 42.07], [2.52, 9.89, 41.27], [5.57, 9.89, 40.16], [2.52, 11.37, 40.03], [4.38, 11.37, 40.07], [0.67, 11.37, 40.07], [2.53, 9.89, 38.86], [5.57, 9.89, 38.17], [2.53, 9.89, 36.93], [5.57, 11.38, 36.94], [1.34, 11.38, 36.94], [3.71, 11.37, 36.93], [5.57, 9.89, 35.7], [2.53, 9.89, 35.01], [5.57, 9.89, 33.77], [2.53, 11.38, 33.77], [4.39, 11.38, 33.78], [0.67, 11.37, 33.77], [2.53, 9.89, 32.53], [5.57, 9.89, 31.85], [2.53, 9.89, 30.59], [5.58, 11.37, 30.63], [1.34, 11.38, 30.61], [3.73, 11.42, 30.53], [5.65, 9.9, 29.33], [2.58, 9.79, 28.77], [5.3, 9.82, 27.49], [3.15, 11.17, 25.97], [4.45, 11.57, 27.6], [0.66, 0.49, 26.2], [1.79, 10.03, 26.46], [5.57, 0.97, 44.61], [2.52, 0.98, 43.11], [5.57, 2.46, 43.5], [1.37, 2.46, 43.34], [3.67, 2.46, 43.35], [5.58, 0.97, 42.07], [2.52, 0.98, 41.27], [5.57, 0.98, 40.16], [2.52, 2.46, 40.03], [4.38, 2.46, 40.07], [0.67, 2.46, 40.07], [2.53, 0.98, 38.86], [5.57, 0.98, 38.17], [2.53, 0.98, 36.93], [5.57, 2.46, 36.94], [1.34, 2.47, 36.94], [3.71, 2.46, 36.93], [5.57, 0.98, 35.7], [2.53, 0.98, 35.01], [5.57, 0.98, 33.77], [2.53, 2.46, 33.77], [4.39, 2.47, 33.78], [0.67, 2.46, 33.77], [2.53, 0.98, 32.53], [5.57, 0.98, 31.85], [2.49, 0.97, 30.41], [5.58, 2.47, 30.7], [1.34, 2.47, 30.63], [3.72, 2.44, 30.52], [5.71, 1.04, 29.41], [2.28, 1.08, 28.43], [5.71, 1.12, 27.56], [2.53, 2.49, 27.22], [4.41, 2.52, 27.39], [0.65, 2.73, 27.17], [3.45, 1.12, 25.33], [5.57, 3.94, 44.61], [2.52, 3.95, 43.11], [5.57, 5.43, 43.5], [1.37, 5.43, 43.34], [3.67, 5.43, 43.35], [5.58, 3.94, 42.07], [2.52, 3.95, 41.27], [5.57, 3.95, 40.16], [2.52, 5.43, 40.03], [4.38, 5.43, 40.07], [0.67, 5.43, 40.07], [2.53, 3.95, 38.86], [5.57, 3.95, 38.17], [2.53, 3.95, 36.93], [5.57, 5.43, 36.94], [1.34, 5.44, 36.94], [3.71, 5.43, 36.93], [5.57, 3.95, 35.7], [2.53, 3.95, 35.01], [5.57, 3.95, 33.77], [2.53, 5.43, 33.77], [4.39, 5.44, 33.78], [0.67, 5.43, 33.77], [2.53, 3.95, 32.53], [5.57, 3.95, 31.85], [2.53, 3.93, 30.62], [5.57, 5.47, 30.62], [1.34, 5.41, 30.61], [3.7, 5.42, 30.58], [5.6, 3.94, 29.45], [2.49, 3.9, 28.66], [5.48, 4.03, 27.64], [2.38, 5.46, 27.64], [4.26, 5.43, 27.41], [0.54, 5.42, 27.24], [2.73, 4.13, 26.15], [5.57, 6.91, 44.61], [2.52, 6.92, 43.11], [5.57, 8.4, 43.5], [1.37, 8.4, 43.34], [3.67, 8.4, 43.35], [5.58, 6.91, 42.07], [2.52, 6.92, 41.27], [5.57, 6.92, 40.16], [2.52, 8.4, 40.03], [4.38, 8.4, 40.07], [0.67, 8.4, 40.07], [2.53, 6.92, 38.86], [5.57, 6.92, 38.17], [2.53, 6.92, 36.93], [5.57, 8.4, 36.94], [1.34, 8.41, 36.94], [3.71, 8.4, 36.93], [5.57, 6.92, 35.7], [2.53, 6.92, 35.01], [5.57, 6.92, 33.77], [2.53, 8.4, 33.77], [4.39, 8.41, 33.78], [0.67, 8.4, 33.77], [2.53, 6.92, 32.53], [5.57, 6.92, 31.85], [2.52, 6.92, 30.64], [5.57, 8.37, 30.57], [1.33, 8.39, 30.68], [3.72, 8.38, 30.67], [5.54, 6.88, 29.28], [2.37, 6.95, 28.75], [5.39, 6.87, 27.01], [2.27, 8.48, 27.53], [4.15, 8.32, 27.36], [0.41, 8.32, 27.32], [2.34, 6.86, 26.29]], "largest_force_eV_per_A": 0.038}, "notes_on_the_results": {"warnings": ["YCuO₂'s bare levels, and so the dipole, are those of its partly filled plane, and may be far from a real surface's. So may the line-up, where the crystals hardly bond.", "The joined cell has rearranged, moving an atom of Mg in MgH₂ by 1.6 Å, and another search could end elsewhere.", "The crystals have begun to react or mix, and the values include that. These atoms have lost at least half of their shortest bonds to their own crystal, and are bonded to the other: 1 Mg of MgH₂ (from H to O) and 1 H of MgH₂ (from Mg to Y)."]}, "run_times": ["structure search with the learned potential PET-MAD and D3 (232 atoms): 654 s on 16 vCPUs (AMD EPYC).", "r²SCAN+rVV10 potentials and edges of a bulk crystal in our DFT code, 2 runs (6 to 8 atoms): 4 to 6 s each on 16 vCPUs (AMD EPYC).", "HSE06 band edges of a bulk crystal in our DFT code, 2 runs (6 to 8 atoms): 4 to 12 s each on 16 vCPUs (AMD EPYC).", "r²SCAN+rVV10 relaxation of a slab in our DFT code, 3 runs (88 to 232 atoms): 70 to 611 s each on 16 vCPUs (AMD EPYC).", "r²SCAN+rVV10 single point of a slab in our DFT code, 3 runs (88 to 232 atoms): 38 to 166 s each on 16 vCPUs (AMD EPYC)."]}